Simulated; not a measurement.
{"formula": "Li3AgAt4", "space_group": "I-42m", "property": "Bader charges", "method": {"name": "r²SCAN+rVV10, with Bader's analysis of the density", "program": "our DFT code", "known_error": "In our tests on over 100 crystals, our DFT code's and VASP's mean charges of an element differed by 0.01 e in the median, and by about 0.3 e at most, in perchlorates, where our DFT code's match a calculation with all the electrons."}, "notes": ["A Bader charge is not an oxidation state: in a salt it's usually smaller, and in an alloy it also counts how the atoms share the space.", "Our own script averages the atoms' charges, and gives any maximum of the density on a bond between two like atoms of a non-metal or metalloid to those atoms.", "The values leave out spin–orbit coupling.", "The remaining notes are on the crystal's structure and ground state.", "Nearly all the compounds of At from which the hull is built are copies of like elements' compounds, so a missing competing phase is likelier than usual.", "Spin–orbit coupling, left out unless a result names it, is strong in At. In our r²SCAN tests it raised four astatides' formation energies by 0.2 eV per At atom, lowered KAtF₄'s by as much, and narrowed the astatides' gaps by up to 0.9 eV.", "The gap in r²SCAN+rVV10 is typically 20 to 30% too narrow, by our tests.", "With spin–orbit coupling a gap in r²SCAN+rVV10 is usually too narrow, so it needn't be nearer the real one than the gap without."], "structure": {"cell": {"a": 6.592, "c": 13.171}, "sites": [["Li", "2a", 0, 0, 0], ["Li", "4d", 0, 0.5, 0.25], ["Ag", "2b", 0, 0, 0.5], ["At", "8i", 0.2444, 0.2444, 0.1275]], "relaxed_in": "r²SCAN+rVV10", "starting_structure": "a guess, made by putting other elements into another crystal's structure, with its cell estimated from like compounds, by learned potentials and a fit to DFT's volumes"}, "values": {"mean_charges_e": {"Li": 0.89, "Ag": 0.25, "At": -0.73}, "mean_basin_volumes_Å3": {"Li": 4.3, "Ag": 27.0, "At": 61.2}}, "ground_state": {"method": "r²SCAN+rVV10", "program": "our DFT code", "energy_above_hull_meV_per_atom": 26, "magnetic_order": "none"}, "run_times": {"this_property": ["Our DFT code, r²SCAN+rVV10 single point with Bader charges (8 atoms, 147 k-points): 53 s on 4 vCPUs (Intel Xeon)."]}}